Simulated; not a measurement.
{"formula": "Zr2N", "space_group": "P4_2/mnm", "property": "orbital make-up of the electronic states", "method": {"name": "r²SCAN, with Löwdin's projections of the states", "program": "our DFT code", "known_error": "In our tests on 61 crystals, our DFT code and VASP agreed within 0.05 eV on a centre and 1 point on a share nine times in ten, but another choice of orbitals often changes a share by 10 to 60% of itself, and typically moves a centre by 0.1 eV, or by 0.3 for an early metal's d and 0.7 for a metal's p."}, "notes": ["Our DFT code projects the states on free atoms' orbitals, made orthogonal by Löwdin's method, and our own script averages over energy, so counts and shares are approximate.", "A shell's centre is the mean energy of the middle 80% of its filled states, over all its element's atoms, and its marks are the means around their 10% and 90% points. Its count includes its share of the bonds, so a formally empty shell has one too.", "What a shell has below the lowest energy that is counted, as in the 2s bands of N, O and F, is left out, so its count can be short.", "Energies are from the Fermi level, and states are counted down to −12 eV. A shell may have gaps between its marks, so its centre is a mean and needn't be a level. Weight in a distant band can pull a mark far out, and the centre too.", "Densities of states are of both spins, and are converged to about 5%, except beside narrow peaks and in dips. Those at the Fermi level are averaged over about 0.1 eV, so beside a steep edge they take in its tail.", "The rest of the states lies in shells that aren't named, such as most elements' outer s, or in no orbital, as between the atoms. Most metals' empty p shells aren't projected on, so their neighbours' counts and shares take in part of that weight."], "values": {"filled_shells": {"Zr 4d": {"electrons_per_atom": 2.8, "centre_eV": -2.09, "lower_mark_eV": -5.4, "upper_mark_eV": -0.4}, "N 2p": {"electrons_per_atom": 4.1, "centre_eV": -4.81, "lower_mark_eV": -5.9, "upper_mark_eV": -3.6}}, "states_at_the_fermi_level_per_eV_per_atom": 0.44, "mean_states_per_eV_per_atom_in_ranges_from_the_fermi_level": {"−1.5 to 0 eV": 0.72, "−0.3 to 0 eV": 0.49, "0 to 0.3 eV": 0.39, "0 to 1.5 eV": 0.54}, "shares_at_the_fermi_level_percent": {"Zr 4d": 84, "N 2p": 6, "the rest": 9}, "states_at_the_fermi_level_per_eV_per_atom_of_its_element": {"Zr 4d": 0.55, "N 2p": 0.082}}, "structure": {"cell": {"a": 5.415, "c": 3.302}, "sites": [["Zr", "4f", 0.2964, 0.2964, 0], ["N", "2a", 0, 0, 0]], "relaxed_in": "r²SCAN", "starting_structure": "a guess, made by putting other elements into another crystal's structure, and relaxing or resizing it with learned potentials"}, "ground_state": {"method": "r²SCAN", "program": "our DFT code", "energy_above_hull_meV_per_atom": 0, "magnetic_order": "none"}, "notes_on_the_results": {"notes": ["Within 1.5 eV of the Fermi level the density of states, per eV and atom and averaged over about 0.1 eV, is highest (1.22) at −1.05 eV. It stays above half of that from −1.33 to −0.53 eV. Within 1.5 eV of the Fermi level it is lowest (0.32) at +0.30 eV.", "The remaining notes are on the crystal's structure and ground state.", "The crystal's relaxation began in space group Pnnm with 6 atoms in the primitive cell, and ended within 0.03 Å of the higher symmetry of space group P4_2/mnm."]}, "run_times": {"this_property": ["Our DFT code, r²SCAN single point with density of states (6 atoms, 539 k-points, 2,880-point k-mesh for the density of states): 10 s on 16 vCPUs (AMD EPYC)."]}}